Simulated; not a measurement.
{"series": "Core-level shifts of the host's atoms around a guest on a site of B in cubic BN", "what_changes": "the guest and the charge, and with them at times the shape or the kind of site", "about": "These values are gathered from the members' own records, and the series may have further members that aren't given here. A pair of members is compared in the methods that have both. The methods disagree on it if two put it in opposite orders, each by more than any stated margin, and it's otherwise too close to tell if one is within that margin. Signs are counted likewise. A percentage is null where the mean size is within the margin. Agreement between methods doesn't show that they're right.", "quantities": [{"quantity": "the N 1s shift of any N that is bonded to H, or else of the defect's own N, or else of the one whose bonds it changes most, or if our count of bonds finds none, of the one within 5.5 Å that has the largest initial-state shift, against its own site in the perfect crystal (or, if it's on none, the mean of the sites), in eV", "methods_and_checks": ["Each is a ΔSCF shift in VASP, with a whole core hole, on r²SCAN's structure in a cell of 216 sites, and is positive for a higher binding energy. A small v is a vacancy. This method missed its lab check: r²SCAN's shifts of hosts' atoms were a mean 56% off those measured for the same bonds at surfaces, at interfaces and in films, mostly too large at charged defects and too small at neutral ones, and its shifts of guests were 89% off. That of Si–H in silicon had the wrong sign, and no metal's line was checked."], "members": [{"member": "Be_B(-1)", "note": "The N is on or near a site of its own, 1.6 Å from the nearest part of the defect, and has 3 B at 1.52 Å and 1 Be at 1.65 Å.", "r²SCAN": -1.64, "HSE06": -1.68, "PBEsol": -1.63}, {"member": "C_B(+1)", "note": "The N is on or near a site of its own, 1.5 Å from the nearest part of the defect, and has 1 C at 1.51 Å and 3 B at 1.60 Å.", "r²SCAN": 1.75, "HSE06": 1.8, "PBEsol": 1.74}, {"member": "C_B(-1)", "note": "The N is on or near a site of its own, 1.5 Å from the nearest part of the defect, and has 1 C at 1.48 Å and 3 B at 1.54 Å. Another N's initial-state shift in r²SCAN is the other way, +0.43 eV against this one's -0.00.", "r²SCAN": -0.2, "HSE06": -0.2, "PBEsol": -0.19}, {"member": "Cu_B(-2)", "note": "The N is on or near a site of its own, 1.8 Å from the nearest part of the defect, and has 3 B at 1.48 Å and 1 Cu at 1.83 Å.", "r²SCAN": -2.77, "HSE06": -2.89, "PBEsol": -2.73}, {"member": "Fe_B(+1)", "note": "The N is on or near a site of its own, 1.7 Å from the nearest part of the defect, and has 3 B at 1.56 Å and 1 Fe at 1.74 Å.", "r²SCAN": 0.67, "HSE06": 0.73, "PBEsol": 0.67}, {"member": "Mg_B(-1)", "note": "The N is on or near a site of its own, 1.8 Å from the nearest part of the defect, and has 3 B at 1.50 Å and 1 Mg at 1.82 Å.", "r²SCAN": -2.02, "HSE06": -2.09, "PBEsol": -2.03}, {"member": "Sc_B(0)", "note": "The N is on or near a site of its own, 1.9 Å from the nearest part of the defect, and has 3 B at 1.51 Å and 1 Sc at 1.89 Å.", "r²SCAN": -1.16, "HSE06": -1.19, "PBEsol": -1.14}, {"member": "Si_B(+1)", "note": "The N is on or near a site of its own, 1.7 Å from the nearest part of the defect, and has 3 B at 1.57 Å and 1 Si at 1.68 Å.", "r²SCAN": 1.03, "HSE06": 1.03, "PBEsol": 1.0}, {"member": "Si_B(-1)", "note": "The N is on or near a site of its own, 1.7 Å from the nearest part of the defect, and has 3 B at 1.51 to 1.57 Å and 1 Si at 1.69 Å.", "r²SCAN": -0.76, "HSE06": -0.79, "PBEsol": -0.75}, {"member": "Ti_B(+1)", "note": "The N is on or near a site of its own, 1.8 Å from the nearest part of the defect, and has 3 B at 1.55 Å and 1 Ti at 1.81 Å.", "r²SCAN": 0.23, "HSE06": 0.26, "PBEsol": 0.24}, {"member": "V_B(+2)", "note": "The N is on or near a site of its own, 1.7 Å from the nearest part of the defect, and has 3 B at 1.59 Å and 1 V at 1.75 Å. With the hole the lowest empty level lies only 0.14 eV in PBEsol above the highest filled one, at this k-point. So some charge may have fallen towards that hole, or another final state may lie close by, and this shift is less sure.", "r²SCAN": 1.46, "HSE06": 1.59, "PBEsol": 1.41}, {"member": "Zn_B(-1)", "note": "The N is on or near a site of its own, 1.8 Å from the nearest part of the defect, and has 3 B at 1.50 Å and 1 Zn at 1.82 Å.", "r²SCAN": -1.72, "HSE06": -1.79, "PBEsol": -1.69}], "agreement": {"margin": 0.1, "all methods": {"on_each_member's_sign": {"agree": 12, "disagree": 0}, "on_each_pair's_order": {"agree": 65, "disagree": 0, "too_close_to_tell": 1}}, "HSE06 against r²SCAN": {"on_each_member's_sign": {"agree": 12, "disagree": 0}, "on_each_pair's_order": {"agree": 65, "disagree": 0, "too_close_to_tell": 1}, "mean_difference": -0.0075, "mean_absolute_difference_as_percent_of_the_mean_size": 4.1, "mean_absolute_difference_in_changes_between_members_as_percent_of_their_mean_size": 4.5}, "PBEsol against r²SCAN": {"on_each_member's_sign": {"agree": 12, "disagree": 0}, "on_each_pair's_order": {"agree": 65, "disagree": 0, "too_close_to_tell": 1}, "mean_difference": 0.0025, "mean_absolute_difference_as_percent_of_the_mean_size": 1.5, "mean_absolute_difference_in_changes_between_members_as_percent_of_their_mean_size": 1.6}}}, {"quantity": "the B 1s shift of the defect's own B, or else of the one whose bonds it changes most, or if our count of bonds finds none, of the one within 5.5 Å that has the largest initial-state shift, against its own site in the perfect crystal (or, if it's on none, the mean of the sites), in eV", "methods_and_checks": ["Each is a ΔSCF shift in VASP, with a whole core hole, on r²SCAN's structure in a cell of 216 sites, and is positive for a higher binding energy. A small v is a vacancy. This method missed its lab check: r²SCAN's shifts of hosts' atoms were a mean 56% off those measured for the same bonds at surfaces, at interfaces and in films, mostly too large at charged defects and too small at neutral ones, and its shifts of guests were 89% off. That of Si–H in silicon had the wrong sign, and no metal's line was checked. In our test on one pair of gas molecules, the frozen core of this PAW file for B made the B 1s shift 7% larger than all-electron ΔSCF's in PySCF."], "members": [{"member": "Be_B(-1)", "note": "The B is on or near a site of its own, 2.5 Å from the nearest part of the defect, and has 4 N at 1.52 to 1.58 Å. It was chosen for its initial-state shift.", "r²SCAN": -0.78, "HSE06": -0.78, "PBEsol": -0.77}, {"member": "C_B(+1)", "note": "The B is on or near a site of its own, 2.6 Å from the nearest part of the defect, and has 4 N at 1.55 to 1.60 Å. It was chosen for its initial-state shift.", "r²SCAN": 0.8, "HSE06": 0.82, "PBEsol": 0.8}, {"member": "C_B(-1)", "note": "The B is on or near a site of its own, 1.6 Å from the nearest part of the defect, and has 3 N at 1.54 Å and 1 C at 1.61 Å.", "r²SCAN": -1.42, "HSE06": -1.38, "PBEsol": -1.39}, {"member": "Cu_B(-2)", "note": "The B is on or near a site of its own, 2.6 Å from the nearest part of the defect, and has 4 N at 1.48 to 1.59 Å. It was chosen for its initial-state shift.", "r²SCAN": -1.5, "HSE06": -1.51, "PBEsol": -1.5}, {"member": "Fe_B(+1)", "note": "The B is on or near a site of its own, 2.6 Å from the nearest part of the defect, and has 4 N at 1.54 to 1.57 Å. It was chosen for its initial-state shift.", "r²SCAN": 0.65, "HSE06": 0.7, "PBEsol": 0.63}, {"member": "Mg_B(-1)", "note": "The B is on or near a site of its own, 2.6 Å from the nearest part of the defect, and has 4 N at 1.50 to 1.59 Å. It was chosen for its initial-state shift.", "r²SCAN": -0.73, "HSE06": -0.73, "PBEsol": -0.73}, {"member": "Sc_B(0)", "note": "The B is on or near a site of its own, 5.1 Å from the nearest part of the defect, and has 4 N at 1.53 to 1.57 Å. It was chosen for its initial-state shift.", "r²SCAN": -0.11, "HSE06": -0.11, "PBEsol": -0.11}, {"member": "Si_B(+1)", "note": "The B is on or near a site of its own, 2.6 Å from the nearest part of the defect, and has 4 N at 1.54 to 1.57 Å. It was chosen for its initial-state shift.", "r²SCAN": 0.85, "HSE06": 0.86, "PBEsol": 0.84}, {"member": "Si_B(-1)", "note": "The B is on or near a site of its own, 2.1 Å from the nearest part of the defect, and has 3 N at 1.52 to 1.57 Å, 1 B at 1.80 Å and 1 Si at 2.07 Å.", "r²SCAN": -1.65, "HSE06": -1.63, "PBEsol": -1.57}, {"member": "Ti_B(+1)", "note": "The B is on or near a site of its own, 2.6 Å from the nearest part of the defect, and has 4 N at 1.53 to 1.57 Å. It was chosen for its initial-state shift.", "r²SCAN": 0.8, "HSE06": 0.82, "PBEsol": 0.79}, {"member": "V_B(+2)", "note": "The B is on or near a site of its own, 2.6 Å from the nearest part of the defect, and has 4 N at 1.53 to 1.59 Å. It was chosen for its initial-state shift.", "r²SCAN": 1.53, "HSE06": 1.58, "PBEsol": 1.5}, {"member": "Zn_B(-1)", "note": "The B is on or near a site of its own, 2.6 Å from the nearest part of the defect, and has 4 N at 1.50 to 1.59 Å. It was chosen for its initial-state shift.", "r²SCAN": -0.74, "HSE06": -0.75, "PBEsol": -0.75}], "agreement": {"margin": 0.1, "all methods": {"on_each_member's_sign": {"agree": 12, "disagree": 0}, "on_each_pair's_order": {"agree": 58, "disagree": 0, "too_close_to_tell": 8}}, "HSE06 against r²SCAN": {"on_each_member's_sign": {"agree": 12, "disagree": 0}, "on_each_pair's_order": {"agree": 59, "disagree": 0, "too_close_to_tell": 7}, "mean_difference": 0.0158, "mean_absolute_difference_as_percent_of_the_mean_size": 2.0, "mean_absolute_difference_in_changes_between_members_as_percent_of_their_mean_size": 2.0}, "PBEsol against r²SCAN": {"on_each_member's_sign": {"agree": 12, "disagree": 0}, "on_each_pair's_order": {"agree": 58, "disagree": 0, "too_close_to_tell": 8}, "mean_difference": 0.00333, "mean_absolute_difference_as_percent_of_the_mean_size": 1.7, "mean_absolute_difference_in_changes_between_members_as_percent_of_their_mean_size": 2.2}}}]}